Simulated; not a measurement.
{"material": "P-3m1 Ge₂As₂Te₅(0001) on Pnma CaH₂(001)", "family": "junctions of semiconductors and insulators", "design": {"substrate": "CaH2", "film": "Ge2As2Te5", "fit": 1}, "method": "One abrupt interface between two stoichiometric slabs in vacuum, at 0 K, with the film strained to the substrate. Indices are on the axes of each space group's standard setting. Each crystal was relaxed beforehand in r²SCAN+rVV10 in VASP. The learned potential PET-MAD ranked its faces and endings, and with D3 chose the arrangement, and but for magnetic metals and some other magnets set the film's thinning and inner displacements and each slab's far face, which DFT holds as they are. r²SCAN+rVV10 in our DFT code (PAW, 480 eV, dipole correction) relaxed up to 6 Å on each side of the interface, and the same atoms of each slab alone, for up to three pairs of endings. The values are those of the pair with the highest work of separation less the cost of its two cuts, which is the potential's less what the bare slabs gain in DFT. Band edges are those of the unstrained bulk crystals in HSE06, plus any spin–orbit shift from r²SCAN in VASP, lined up by the atoms' potentials in each slab's middle, and followed to the interface along any field there.", "check_against_measurements": {"summary": "The valence offsets were compared with published measurements on 103 pairs, whatever face was measured, and the conduction offsets on 40, many of them derived from measured gaps. They were 0.91 and 0.93 eV off (root mean square). Half of the valence offsets were within 0.38 eV, but 19 missed by over 1 eV, and the worst by 3.9 eV. Sorted afterwards, those with a face that is said to be made neutral by a partly filled plane, or with a warning of a field, did no better than predicting no change, and those with a gap of over 6 eV were about 1.2 eV off. The work and the dipole are unchecked. About a fifth of the library was added after this comparison: most of its magnets, ordered alloys and semimetals, every crystal of over 24 atoms, and those with Pr, Nd or a noble gas.", "properties": {"valence offset": {"bar": "missed, with a mean error in a change of 0.92 eV, against a bar of 0.35 and 1.76 for predicting no change", "least_change_taken_as_resolved": "0.95 eV"}, "conduction offset": {"bar": "missed, with a mean error in a change of 0.70 eV, against a bar of 0.35 and 1.42 for predicting no change", "least_change_taken_as_resolved": "0.95 eV"}}}, "warnings": ["Spin–orbit coupling may close or invert Ge₂As₂Te₅'s gap, which these edges don't allow for, so they may be out by a few tenths of an eV.", "Nothing tests how far the two crystals would react in time, or whether this interface could be grown. Other faces, endings or oxygen contents can give very different values."], "substrate": {"formula": "CaH2", "space_group": "Pnma", "lattice_lengths_A": [5.885, 3.543, 6.763], "face": "(001)", "cells_in_the_ending": 1, "outer_planes_before_relaxing": "H, CaH at 0.6 Å, CaH at 1.8 Å, H at 2.4 Å", "on_the_relaxed_bare_face": "each element's outermost atom lies at a depth of 0.0 Å for H and 0.5 Å for Ca", "hse06_gap_eV": 4.13, "r2scan_rvv10_gap_without_spin_orbit_coupling_eV": 3.54, "spin_orbit_coupling_included": false, "bare_ionisation_energy_eV": 5.18, "bare_electron_affinity_eV": 1.05}, "film": {"formula": "Ge2As2Te5", "space_group": "P-3m1", "lattice_lengths_A": [4.111, 4.111, 16.885], "face": "(0001)", "cells_in_the_ending": 1, "outer_planes_before_relaxing": "Te, As at 1.5 Å", "on_the_relaxed_bare_face": "each element's outermost atom lies at a depth of 0.0 Å for Te, 1.6 Å for As and 5.2 Å for Ge", "note": "The lattice lengths are the unstrained crystal's, and the bare levels the strained film's.", "hse06_gap_eV": 0.45, "r2scan_rvv10_gap_without_spin_orbit_coupling_eV": 0.33, "spin_orbit_coupling_included": true, "bare_ionisation_energy_eV": 4.6, "bare_electron_affinity_eV": 4.15}, "fit": "3 cells of Ge₂As₂Te₅(0001) on 2 of CaH₂(001), with [01-10] along [1-10], in 41.7 Å² and 126 atoms; the film is strained by −0.5% and −4.6% in the plane and +2.8% along its normal", "values": {"valence_offset_eV": 0.81, "conduction_offset_eV": -2.87, "work_of_separation_J_per_m2": 0.35, "shortest_distance_across_A": 2.78, "interface_dipole_eV": 0.23, "alignment": "straddling (type I), with the lower conduction edge in Ge₂As₂Te₅ and the higher valence edge in Ge₂As₂Te₅"}, "standard_errors": {}, "definitions": {"valence_offset_eV": "The film's valence edge less the substrate's.", "conduction_offset_eV": "The film's conduction edge less the substrate's.", "work_of_separation_J_per_m2": "The energy to part the interface into two relaxed slabs, with the film still strained.", "shortest_distance_across_A": "The shortest distance between an atom of the substrate and one of the film.", "interface_dipole_eV": "How far joining raises the film's levels against the substrate's, from where a common vacuum level puts them."}, "search": ["the learned potential PET-MAD, with D3's dispersion, relaxed 32 placings, and has a work of separation of 0.56 J/m² for this one", "CaH₂ ends, before relaxing and in one cell of its face, in H, CaH at 0.6 Å, CaH at 1.8 Å, H at 2.4 Å", "Ge₂As₂Te₅ ends, before relaxing and in one cell of its face, in Te, As at 1.5 Å"], "other_endings": [], "bonding": "shortest distance across 2.78 Å (Te–H, the film's atom first); contacts within 1.17 times their covalent radii and 0.7 Å of both atoms' shortest: Te–Ca 4.8 per nm² at 3.33–3.64 Å", "structure": {"cell_A": [[3.543, 5.885, 0.0], [-3.543, 5.885, 0.0], [0.0, 0.0, 67.2]], "symbols": "H Ca H H Ca H H Ca H H Ca H H Ca H H Ca H H Ca H H Ca H H Ca H H Ca H H Ca H H Ca H H Ca H H Ca H H Ca H H Ca H H Ca H H Ca H H Ca H H Ca H H Ca H H Ca H H Ca H H Ca H Te As Te Ge Te Ge Te As Te Te As Te Ge Te Ge Te As Te Te As Te Ge Te Ge Te As Te Te As Te Ge Te Ge Te As Te Te As Te Ge Te Ge Te As Te Te As Te Ge Te Ge Te As Te", "substrate_atoms": 72, "positions_from_the_learned_potential_A": [[-0.89, 9.04, 7.21], [0.89, 4.4, 7.7], [-2.66, 6.64, 7.67], [2.66, 5.1, 8.83], [-0.89, 7.33, 8.94], [0.88, 3.07, 9.54], [-2.66, 6.02, 10.45], [-0.89, 10.24, 10.91], [-0.89, 7.97, 11.15], [0.89, 3.79, 12.1], [0.89, 1.53, 12.38], [2.66, 5.73, 12.81], [-0.89, 8.67, 13.81], [0.89, 4.47, 14.24], [-2.66, 6.73, 14.51], [2.66, 5.04, 15.49], [-0.89, 7.29, 15.76], [0.89, 3.1, 16.19], [-2.66, 6.04, 17.19], [-0.89, 10.24, 17.62], [-0.89, 7.98, 17.89], [0.89, 3.79, 18.87], [0.89, 1.53, 19.14], [2.66, 5.73, 19.57], [-0.89, 8.67, 20.57], [0.89, 4.47, 21.0], [-2.66, 6.73, 21.23], [2.66, 5.03, 22.2], [-0.88, 7.28, 22.49], [0.89, 3.08, 22.89], [-2.66, 6.05, 23.76], [-0.89, 10.25, 24.38], [-0.88, 8.04, 24.57], [0.9, 3.72, 25.64], [-2.65, 7.33, 25.71], [2.66, 6.06, 25.87], [-0.89, 3.16, 7.21], [0.89, 10.29, 7.7], [0.88, 6.64, 7.67], [-0.89, 5.1, 8.83], [2.66, 7.33, 8.94], [0.88, 8.96, 9.54], [0.89, 6.02, 10.45], [-0.89, 4.36, 10.91], [-0.89, 2.08, 11.15], [0.89, 9.67, 12.1], [0.89, 7.42, 12.38], [-0.89, 5.73, 12.81], [-0.89, 2.78, 13.81], [-2.66, 4.47, 14.24], [0.89, 6.73, 14.51], [-0.89, 5.04, 15.49], [2.66, 7.29, 15.76], [0.89, 8.99, 16.19], [0.89, 6.04, 17.19], [-0.89, 4.35, 17.62], [-0.89, 2.1, 17.89], [0.89, 9.67, 18.87], [0.89, 7.42, 19.14], [-0.89, 5.73, 19.57], [-0.89, 2.78, 20.57], [-2.66, 4.47, 21.0], [0.89, 6.72, 21.23], [-0.88, 5.02, 22.2], [2.65, 7.29, 22.49], [0.88, 8.96, 22.88], [0.89, 6.06, 23.77], [-0.89, 4.35, 24.39], [-0.9, 2.17, 24.58], [0.85, 9.62, 25.63], [0.88, 7.34, 25.76], [-0.88, 5.98, 25.88], [-0.09, 8.98, 59.99], [-2.43, 5.05, 58.37], [-1.21, 3.1, 56.51], [-0.01, 8.97, 54.77], [-2.35, 5.06, 52.96], [-1.19, 3.09, 51.14], [0.03, 8.98, 49.4], [-2.35, 5.05, 47.49], [-1.12, 3.09, 45.9], [-0.04, 8.98, 42.65], [-2.4, 5.04, 41.06], [-1.19, 3.1, 39.16], [-0.01, 8.97, 37.41], [-2.35, 5.06, 35.6], [-1.19, 3.09, 33.78], [0.06, 8.98, 32.0], [-2.33, 5.03, 30.18], [-1.05, 3.07, 28.5], [-0.09, 5.06, 59.99], [1.11, 7.01, 58.37], [2.33, 5.06, 56.51], [-0.01, 5.05, 54.77], [1.2, 7.02, 52.96], [2.35, 5.05, 51.14], [0.03, 5.06, 49.4], [1.19, 7.01, 47.49], [2.42, 5.06, 45.9], [-0.04, 5.06, 42.65], [1.14, 7.01, 41.06], [2.35, 5.06, 39.16], [-0.01, 5.05, 37.41], [1.2, 7.02, 35.6], [2.35, 5.05, 33.78], [0.05, 5.07, 32.04], [1.36, 7.01, 30.16], [2.47, 5.03, 28.55], [-0.09, 1.14, 59.99], [1.11, 3.09, 58.37], [-1.21, 7.02, 56.51], [-0.01, 1.12, 54.77], [1.2, 3.1, 52.96], [-1.19, 7.01, 51.14], [0.03, 1.13, 49.4], [1.19, 3.09, 47.49], [-1.12, 7.02, 45.9], [-0.04, 1.13, 42.65], [1.14, 3.08, 41.06], [-1.19, 7.02, 39.16], [-0.01, 1.12, 37.41], [1.2, 3.1, 35.6], [-1.19, 7.01, 33.78], [0.04, 1.11, 31.99], [1.3, 3.11, 30.14], [-1.09, 7.07, 28.59]], "relaxed_positions_A": [[-0.89, 9.04, 7.21], [0.89, 4.4, 7.7], [-2.66, 6.64, 7.67], [2.66, 5.1, 8.83], [-0.89, 7.33, 8.94], [0.88, 3.07, 9.54], [-2.66, 6.02, 10.45], [-0.89, 10.24, 10.91], [-0.89, 7.97, 11.15], [0.89, 3.79, 12.1], [0.89, 1.53, 12.38], [2.66, 5.73, 12.81], [-0.89, 8.67, 13.81], [0.89, 4.47, 14.24], [-2.66, 6.73, 14.51], [2.66, 5.04, 15.49], [-0.89, 7.29, 15.76], [0.89, 3.1, 16.19], [-2.66, 6.04, 17.19], [-0.89, 10.24, 17.62], [-0.89, 7.98, 17.89], [0.89, 3.79, 18.87], [0.89, 1.53, 19.14], [2.66, 5.73, 19.57], [-0.89, 8.67, 20.57], [0.89, 4.47, 21.0], [-2.66, 6.73, 21.25], [2.66, 5.03, 22.24], [-0.88, 7.29, 22.47], [0.89, 3.09, 22.98], [-2.66, 6.05, 23.83], [-0.89, 10.27, 24.4], [-0.88, 8.04, 24.59], [0.91, 3.74, 25.75], [-2.64, 7.36, 25.68], [2.66, 6.07, 26.05], [-0.89, 3.16, 7.21], [0.89, 10.29, 7.7], [0.88, 6.64, 7.67], [-0.89, 5.1, 8.83], [2.66, 7.33, 8.94], [0.88, 8.96, 9.54], [0.89, 6.02, 10.45], [-0.89, 4.36, 10.91], [-0.89, 2.08, 11.15], [0.89, 9.67, 12.1], [0.89, 7.42, 12.38], [-0.89, 5.73, 12.81], [-0.89, 2.78, 13.81], [-2.66, 4.47, 14.24], [0.89, 6.73, 14.51], [-0.89, 5.04, 15.49], [2.66, 7.29, 15.76], [0.89, 8.99, 16.19], [0.89, 6.04, 17.19], [-0.89, 4.35, 17.62], [-0.89, 2.1, 17.89], [0.89, 9.67, 18.87], [0.89, 7.42, 19.14], [-0.89, 5.73, 19.57], [-0.89, 2.78, 20.57], [-2.66, 4.47, 21.0], [0.89, 6.73, 21.25], [-0.88, 5.02, 22.24], [2.66, 7.29, 22.47], [0.88, 8.97, 22.96], [0.9, 6.05, 23.84], [-0.88, 4.37, 24.41], [-0.89, 2.16, 24.6], [0.86, 9.64, 25.72], [0.88, 7.38, 25.71], [-0.86, 5.98, 25.98], [-0.13, 8.92, 60.05], [-2.47, 4.99, 58.44], [-1.25, 3.04, 56.57], [-0.05, 8.91, 54.83], [-2.38, 5.0, 53.02], [-1.23, 3.03, 51.2], [-0.01, 8.92, 49.46], [-2.39, 4.99, 47.55], [-1.16, 3.03, 45.97], [-0.08, 8.92, 42.71], [-2.44, 4.98, 41.13], [-1.23, 3.03, 39.22], [-0.05, 8.91, 37.48], [-2.38, 5.0, 35.66], [-1.23, 3.03, 33.84], [0.04, 8.92, 32.06], [-2.37, 4.97, 30.23], [-1.04, 3.02, 28.58], [-0.13, 5.0, 60.05], [1.07, 6.95, 58.44], [2.29, 5.0, 56.57], [-0.05, 4.99, 54.83], [1.16, 6.96, 53.02], [2.32, 4.99, 51.2], [-0.01, 5.0, 49.46], [1.16, 6.95, 47.55], [2.38, 4.99, 45.97], [-0.08, 5.0, 42.71], [1.11, 6.94, 41.13], [2.31, 5.0, 39.22], [-0.05, 4.99, 37.48], [1.16, 6.96, 35.66], [2.32, 4.99, 33.84], [0.0, 5.01, 32.17], [1.38, 6.97, 30.16], [2.47, 4.94, 28.58], [-0.13, 1.07, 60.05], [1.07, 3.02, 58.44], [-1.25, 6.96, 56.57], [-0.05, 1.06, 54.83], [1.16, 3.04, 53.02], [-1.23, 6.95, 51.2], [-0.01, 1.07, 49.46], [1.16, 3.02, 47.55], [-1.16, 6.96, 45.97], [-0.08, 1.07, 42.71], [1.11, 3.02, 41.13], [-1.23, 6.96, 39.22], [-0.05, 1.06, 37.48], [1.16, 3.04, 35.66], [-1.23, 6.95, 33.84], [0.01, 1.05, 32.07], [1.32, 3.05, 30.19], [-1.12, 7.02, 28.63]], "largest_force_eV_per_A": 0.048}, "run_times": ["structure search with the learned potential PET-MAD and D3 (126 atoms): 168 s on 16 vCPUs (AMD EPYC).", "r²SCAN+rVV10 potentials and edges of a bulk crystal in our DFT code, 2 runs (9 to 12 atoms): 4 to 10 s each on 16 vCPUs (AMD EPYC, Intel Xeon).", "HSE06 band edges of a bulk crystal in our DFT code, 2 runs (9 to 12 atoms): 5 to 16 s each on 16 vCPUs (AMD EPYC, Intel Xeon).", "r²SCAN+rVV10 relaxation of a slab in our DFT code, 3 runs (54 to 126 atoms): 123 to 1,283 s each on 16 vCPUs (AMD EPYC, Intel Xeon).", "r²SCAN+rVV10 single point of a slab in our DFT code, 3 runs (54 to 126 atoms): 24 to 242 s each on 16 vCPUs (AMD EPYC)."]}